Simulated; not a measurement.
{"subject": "Segregation of C to the Σ7 (321)[-111] symmetric tilt boundary of Cu (fcc)", "series": ["Guests at the Σ7 (321)[-111] symmetric tilt boundary of Cu (fcc), in which the guest changes", "C at the grain boundaries of Cu (fcc), in which the boundary changes", "C at the Σ7 (321)[-111] symmetric tilt boundary of fcc metals, in which the host changes"], "method": "Plane-wave PAW r²SCAN, at a cutoff of 450 eV, with no spin–orbit coupling, zero-point energy or entropy. The periodic cell has 200 sites and one guest for every 0.96 nm² of the boundary, 9.1 Å from its images. Its size is fixed, and its second boundary, whose atoms are held, is 12.2 Å away. The learned potential PET-MAD proposed forms at the boundary from 78 starts. r²SCAN relaxed 6 of those forms, mostly the likeliest to be lowest. The perfect crystal, in a cell of 108 sites, was searched likewise. The starts had the guest both on sites and in holes, and an atom that it replaces goes to the perfect crystal. A guest beside a vacancy wasn't tried, and a large one may lie lower there. Relaxations ran to 0.015 eV/Å, looser than the program's default, on 4 k-points with a Gaussian smearing of 0.25 eV. Each energy is a single point on 26 k-points, at a smearing of 0.15 eV, with a search for lower electronic states, extrapolated to no smearing. In those the program solves a few k-points and interpolates to the rest, which isn't its default, and the search's trials take a coarser mesh. The other cells' meshes are about as dense. The other methods are such single points on r²SCAN's lowest structures, scaled to their own volume of Cu: PBEsol (390 eV, lengths × 0.9964) and RPBE (390 eV, lengths × 1.0269). Neighbours are an element's atoms up to 1.25 times as far as its nearest. A segregation energy is a form's energy less that of the guest's lowest form in the perfect crystal, so a negative one means that the boundary binds it. Whether the guest would dissolve or precipitate isn't tested.", "known_errors": "In our tests on 14 cases in metals, twice the area moved the lowest segregation energy by 0.04 eV on average (6% of the mean size, and at most 0.20 eV), and the change in the work of separation by 0.05 eV on average (5% of the mean size, and at most 0.39 eV). Harder searches on other potentials found a form over 0.05 eV lower, in the bulk or at the boundary, in none of 40 random cases, and on the faces in 1 of 40.", "lab_check": "This sort missed its lab check, of segregation energies in metals. Differences between guests' enthalpies in one metal were off by 0.43 eV, or 139% of their measured size. The median of three of our higher-energy boundaries stood for a polycrystal. Ours is the lowest site's energy at 0 K, while a measurement is made hot, and averages over many sites.", "clean_boundary": {"method": "r²SCAN", "crystal": "fcc", "sigma": 7, "disorientation_deg": 38.21, "energy_J_m2": 0.951, "excess_volume_A": 0.25, "work_of_separation_J_m2": 2.79, "roomiest_hole_radius_A": 1.97, "roomiest_hole_radius_in_the_bulk_A": 1.79, "repeat_in_coincidence_cells": 1, "found_by": "A search of 1,609 trials on interatomic potentials, ranked by the learned PET-MAD, varied the grains' slide, the boundary's number of atoms and its repeat, at the crystal's composition. r²SCAN relaxed the lowest candidates, and this is the lowest of those that ended soundly, or the simplest that ties with it."}, "in_the_perfect_crystal": [{"form": "interstitial", "r²SCAN": {"nearest_site_of_the_clean_cell_A": 1.79, "guest_to_neighbours_A": {"Cu": [1.9, 1.9, 1.91, 1.91, 1.91, 1.91]}, "guest_Voronoi_volume_A3": 6.9, "largest_move_of_the_host_A": 0.12, "guest_Bader_charge_e": -1.01}}, {"form": "off its site, with one Cu site left empty 1.6 Å away", "r²SCAN": {"site_without_the_guest": {"neighbours": "12 Cu at a mean 2.53 Å", "Voronoi_volume_A3": 11.4}, "guest_off_that_site_A": 1.55, "guest_to_neighbours_A": {"Cu": [1.89, 1.89, 1.89, 1.89, 2.04]}, "guest_Voronoi_volume_A3": 9.7, "largest_move_of_the_host_A": 0.09, "guest_Bader_charge_e": -0.89, "above_the_lowest_eV": 1.0}}], "at_the_boundary": [{"form": "interstitial, 0.7 Å from the plane", "such_places_per_nm2": 4.18, "r²SCAN": {"nearest_site_of_the_clean_cell_A": 1.87, "guest_to_neighbours_A": {"Cu": [1.98, 1.99, 1.99, 2.03, 2.11, 2.12, 2.19]}, "guest_Voronoi_volume_A3": 7.9, "largest_move_of_the_host_A": 0.11, "guest_Bader_charge_e": -1.0, "segregation_energy_eV": -0.7}}, {"form": "interstitial, 0.4 Å from the plane", "such_places_per_nm2": 4.18, "r²SCAN": {"nearest_site_of_the_clean_cell_A": 1.92, "guest_to_neighbours_A": {"Cu": [2.0, 2.01, 2.03, 2.03, 2.04, 2.06, 2.29]}, "guest_Voronoi_volume_A3": 7.8, "largest_move_of_the_host_A": 0.11, "guest_Bader_charge_e": -1.0, "segregation_energy_eV": -0.7}}, {"form": "off its site, 0.4 Å from the plane, with one Cu site (the tightest) left empty 2.8 Å away", "such_places_per_nm2": 4.18, "r²SCAN": {"site_without_the_guest": {"neighbours": "10 Cu at a mean 2.47 Å", "Voronoi_volume_A3": 11.3}, "guest_off_that_site_A": 2.8, "guest_to_neighbours_A": {"Cu": [1.97, 1.99, 2.0, 2.0, 2.02, 2.04, 2.22]}, "guest_Voronoi_volume_A3": 7.5, "largest_move_of_the_host_A": 0.32, "guest_Bader_charge_e": -1.03, "segregation_energy_eV": -0.51}}, {"form": "interstitial, 1.8 Å from the plane", "such_places_per_nm2": 4.18, "r²SCAN": {"nearest_site_of_the_clean_cell_A": 1.69, "guest_to_neighbours_A": {"Cu": [1.92, 1.94, 1.96, 1.97, 1.99, 2.07]}, "guest_Voronoi_volume_A3": 7.7, "largest_move_of_the_host_A": 0.35, "guest_Bader_charge_e": -1.0, "segregation_energy_eV": -0.48}}, {"form": "interstitial, 0.5 Å from the plane", "such_places_per_nm2": 4.18, "r²SCAN": {"nearest_site_of_the_clean_cell_A": 1.69, "guest_to_neighbours_A": {"Cu": [1.9, 1.91, 1.91, 1.91, 1.96, 1.98]}, "guest_Voronoi_volume_A3": 7.5, "largest_move_of_the_host_A": 0.22, "guest_Bader_charge_e": -0.99, "segregation_energy_eV": -0.47}}, {"form": "interstitial, 1.1 Å from the plane", "such_places_per_nm2": 4.18, "r²SCAN": {"nearest_site_of_the_clean_cell_A": 1.72, "guest_to_neighbours_A": {"Cu": [1.92, 1.92, 1.96, 1.97, 1.98, 2.29]}, "guest_Voronoi_volume_A3": 8.2, "largest_move_of_the_host_A": 0.2, "guest_Bader_charge_e": -0.95, "segregation_energy_eV": -0.45}}], "lowest_form": {"segregation_energy_eV": {"r²SCAN": -0.7, "PBEsol": -0.74, "RPBE": -0.46}, "agreement": "The methods agree on the sign. In r²SCAN, PBEsol and RPBE the boundary binds the guest. They span 0.28 eV, or 38% of the largest."}, "cohesion": {"method": "The cell is parted at the weakest cut that was found for the clean boundary (others may be as weak) by 13 Å of vacuum, with a dipole correction, and relaxed. The change in the work of separation is the guest's energy on the faces less that in its lowest form at the boundary (Rice and Wang's measure), so a positive one strengthens it and a negative one embrittles it. This is ideal brittle parting, with no plasticity, and it matters only as far as the guest gathers there. r²SCAN relaxed 7 of the potential's forms on the faces.", "lab_check": "This sort passed its lab check, of the sign of a guest's effect on cohesion in metals. Most of those measurements are loose, and the size of the change is unchecked.", "with_the_guest_in_its_lowest_form_on_or_just_under_either_face": {"form": "in place of Cu, 0.9 Å beneath the outermost plane of a face, though open to the vacuum", "r²SCAN": {"site_without_the_guest": {"neighbours": "6 Cu at a mean 2.45 Å"}, "guest_off_that_site_A": 1.27, "guest_to_neighbours_A": {"Cu": [1.88, 1.88, 1.91, 1.92, 2.16]}, "largest_move_of_the_host_A": 0.15, "guest_Bader_charge_e": -0.92, "change_in_work_function_eV": 0.07, "segregation_energy_eV": -0.74}, "change_in_work_of_separation_eV_per_guest": {"r²SCAN": -0.04, "PBEsol": 0.02, "RPBE": -0.08}, "at_this_coverage": {"r²SCAN": {"J_m2": -0.01, "percent_of_the_clean_work": -0.2}}, "agreement": "In RPBE it lowers the work of separation of the boundary. In r²SCAN and PBEsol the value is within 0.05 eV of zero. They span 0.10 eV, or 125% of the largest."}, "with_the_guest_left_where_that_cut_finds_it": {"form": "added, 0.2 Å beneath the outermost plane of a face", "r²SCAN": {"guest_to_neighbours_A": {"Cu": [1.98, 2.02, 2.04, 2.09, 2.12, 2.16]}, "largest_move_of_the_host_A": 0.47, "guest_Bader_charge_e": -0.95, "change_in_work_function_eV": 0.12, "segregation_energy_eV": -0.57}, "change_in_work_of_separation_eV_per_guest": {"r²SCAN": 0.13, "PBEsol": 0.17, "RPBE": 0.16}, "at_this_coverage": {"r²SCAN": {"J_m2": 0.02, "percent_of_the_clean_work": 0.8}}, "agreement": "The methods agree on the sign. In r²SCAN, PBEsol and RPBE it raises the work of this parting, which isn't the easiest. They span 0.04 eV, or 24% of the largest."}}, "structure": {"about": "The lowest form at the boundary, relaxed in r²SCAN, in Å, from the guest outwards. The boundary is normal to z.", "cell": [[8.258, -3.862, 0.0], [8.258, 7.724, 0.0], [0.0, 0.0, 24.392]], "atoms": "C 0.00 0.00 0.00; Cu 1.09 -0.32 -1.62; Cu -1.63 -0.53 1.00; Cu 0.50 0.50 1.86; Cu -1.20 1.00 -1.30; Cu -1.07 -1.45 -1.10; Cu 0.65 2.02 -0.05; Cu 0.52 -1.86 1.04; Cu 2.60 0.59 0.34; Cu -1.58 1.98 1.12; Cu 2.74 -1.82 -0.07; Cu 0.91 -2.92 -1.29; Cu 0.95 2.13 -2.42; Cu -1.12 -0.62 -3.34; Cu 2.57 -0.92 2.31; Cu -1.57 0.24 3.28; Cu -1.59 -3.27 0.31; Cu -3.65 0.60 0.33; Cu 0.50 2.96 2.30; Cu -1.54 -2.29 2.71; Cu 0.50 -1.16 3.69; Cu -3.51 -1.80 -0.05; Cu -1.03 3.55 -1.57; Cu 3.04 2.39 -1.12; Cu 2.60 1.59 2.71; Cu -3.18 2.40 -1.12; Cu 3.02 0.68 -2.81; Cu 3.00 -1.78 -2.42; Cu -1.14 1.86 -3.69; Cu 0.92 -2.00 -3.69; Cu -3.20 0.67 -2.81; Cu 2.57 3.32 0.95; Cu 0.95 0.44 -4.21; Cu -3.18 -1.78 -2.39; Cu -1.13 -3.18 -2.78; Cu -3.67 -0.92 2.30; Cu 0.52 1.32 4.19; Cu 0.51 4.42 0.29; Cu 0.50 -4.35 0.94; Cu 2.55 -3.36 1.79; Cu -3.60 1.57 2.70; Cu 4.65 -0.53 0.95; Cu -1.56 2.70 3.66; Cu 0.51 -3.60 3.23; Cu 4.64 1.95 1.11; Cu 5.02 0.98 -1.25; Cu -3.63 -3.37 1.79; Cu 2.58 -0.05 4.66; Cu -5.15 -0.33 -1.57; Cu -3.09 -4.17 -1.55; Cu 0.93 4.55 -2.80; Cu -1.58 -4.77 2.29; Cu -1.55 -1.44 5.12; Cu 2.59 -2.55 4.18; Cu 3.03 3.26 -3.32; Cu 0.95 -4.47 -3.32; Cu 0.94 2.94 -4.74; Cu 4.65 0.25 3.23; Cu 3.00 -0.93 -4.74; Cu -1.12 -2.31 -5.17; Cu -1.13 0.20 -5.66; Cu -3.20 -0.93 -4.74; Cu 2.58 4.12 3.23; Cu -3.63 -0.06 4.67; Cu -1.55 1.07 5.62; Cu 0.52 3.82 4.65; Cu -3.61 -2.55 4.18; Cu 0.53 5.46 2.68; Cu 5.10 -0.60 -3.32; Cu -5.71 -1.92 1.11; Cu -1.11 4.31 -4.21; Cu 0.52 -0.33 6.10; Cu 3.01 1.56 -5.17; Cu -5.32 -2.90 -1.25; Cu 2.58 2.44 5.10; Cu -3.19 1.56 -5.17; Cu -1.55 -3.92 4.65; Cu -3.18 -3.42 -4.21; Cu 0.51 -2.80 5.61; Cu 0.93 -1.19 -6.12; Cu 4.63 2.70 3.66; Cu 5.06 1.87 -3.68; Cu -5.26 -2.00 -3.67; Cu -5.25 0.44 -4.22; Cu -1.13 2.67 -6.12; Cu 0.94 1.28 -6.61; Cu 0.94 -3.66 -5.66; Cu -1.13 -4.79 -4.73; Cu -5.70 -1.16 3.67; Cu 0.52 2.14 6.56; Cu 6.71 0.50 1.79; Cu 4.65 -1.44 5.10; Cu 6.86 2.06 -0.05; Cu -1.54 3.53 6.08; Cu 2.58 -1.73 6.55; Cu 4.64 1.06 5.60; Cu 0.51 -5.29 5.09; Cu -7.30 -1.47 -1.11; Cu 2.58 0.78 7.04; Cu 3.01 4.07 -5.66; Cu 5.07 0.20 -5.65; Cu -1.54 -0.59 7.48; Cu -3.62 -1.73 6.56; Cu 3.00 -2.59 -6.61; Cu 3.00 -0.09 -7.11; Cu -1.13 -1.47 -7.55; Cu -3.19 -2.59 -6.61; Cu -3.20 -0.09 -7.11; Cu 7.12 2.09 -2.40; Cu -1.55 -3.08 7.04; Cu -3.62 0.78 7.04; Cu 6.72 1.32 4.17; Cu 0.94 3.77 -7.11; Cu -5.26 -1.19 -6.12; Cu -1.13 1.02 -8.03; Cu -1.13 -3.95 -7.11; Cu 0.52 -1.97 8.00; Cu -5.68 -0.33 6.09; Cu -1.55 1.90 8.00; Cu 5.07 2.67 -6.12; Cu 4.65 3.53 6.09; Cu 0.52 4.65 7.04; Cu -5.68 -2.80 5.60; Cu 3.00 2.40 -7.55; Cu -3.19 2.40 -7.55; Cu 2.59 3.27 7.47; Cu 0.54 0.47 8.53; Cu 0.93 -2.84 -8.03; Cu 0.94 -0.36 -8.54; Cu 0.52 -4.46 7.47; Cu 4.65 -0.59 7.47; Cu -7.31 -2.30 -5.17; Cu 0.94 2.09 -8.97; Cu 2.57 -0.92 8.88; Cu -1.12 3.50 -8.54; Cu 0.51 2.94 8.88; Cu 4.64 1.90 8.00; Cu 5.06 1.02 -8.03; Cu 6.71 2.14 6.55; Cu 3.00 -1.78 -8.97; Cu -3.62 -0.92 8.89; Cu -3.19 -1.78 -8.97; Cu -1.52 4.33 8.53; Cu -1.54 -2.19 9.42; Cu 7.13 1.28 -6.60; Cu -3.59 -3.39 8.53; Cu 2.59 1.67 9.41; Cu -1.53 0.25 9.80; Cu 2.98 0.76 -9.50; Cu -1.11 -0.61 -9.91; Cu -5.68 -1.96 8.01; Cu -5.26 -2.84 -8.03; Cu -5.25 -0.36 -8.54; Cu -3.18 -4.23 -8.54; Cu -3.21 0.76 -9.50; Cu -1.14 -3.11 -9.50; Cu -1.56 -4.79 8.88; Cu -3.60 1.67 9.42; Cu -5.65 0.47 8.54; Cu 0.53 -3.61 9.80; Cu 0.92 4.62 -9.50; Cu -7.32 -1.47 -7.55; Cu -1.13 1.85 -10.42; Cu 0.93 -2.01 -10.42; Cu 0.42 -1.21 10.67; Cu 4.66 0.25 9.80; Cu 3.02 3.25 -9.91; Cu 0.95 -4.47 -9.91; Cu 0.52 5.53 9.42; Cu 2.60 4.11 9.80; Cu 0.57 1.36 10.95; Cu -1.65 2.65 10.67; Cu 0.93 0.40 -11.08; Cu 5.08 -0.61 -9.91; Cu 2.56 -0.06 11.07; Cu 2.64 -2.50 10.95; Cu 7.13 2.08 -8.97; Cu 0.93 2.87 -11.25; Cu -3.64 -0.06 11.07; Cu 2.99 -0.99 -11.25; Cu 0.49 3.80 11.07; Cu 5.06 1.85 -10.42; Cu -3.20 -0.99 -11.25; Cu -3.56 -2.50 10.95; Cu -5.26 -2.01 -10.42; Cu -1.57 -3.93 11.07; Cu 4.55 2.65 10.67; Cu -1.14 4.26 -11.08; Cu -3.20 -3.47 -11.08; Cu -1.14 -2.13 -11.87; Cu -5.78 -1.21 10.67; Cu -1.27 0.27 12.14; Cu -5.26 0.40 -11.08; Cu -1.14 -4.85 -11.25; Cu 2.99 1.73 -11.87; Cu -3.20 1.73 -11.87; Cu 0.79 -3.59 12.14; Cu 6.77 1.36 10.95; Cu 4.92 0.27 12.14; Cu 2.86 4.13 12.14; Cu -7.33 -2.13 -11.87"}, "run_times": ["relaxations with the learned potential PET-MAD, which propose the guest's sites, 4 runs (108 to 200 atoms): 87 to 551 s each on 16 vCPUs (AMD EPYC, Intel Xeon).", "r²SCAN relaxation, 3 runs (108 to 109 atoms): 95 to 179 s each on 8 vCPUs (AMD EPYC).", "r²SCAN single point, with a search for lower electronic states, in the DFT code (108 atoms): 354 s on 16 vCPUs (AMD EPYC).", "r²SCAN single point, with a search for lower electronic states, in the DFT code, 7 runs (109 to 201 atoms): 40 to 83 s each on one H100.", "r²SCAN single point, with a search for lower electronic states, in the DFT code, 3 runs (108 to 200 atoms): 35 to 103 s each on one H200.", "PBEsol stresses of the perfect crystal, for its lattice, in the DFT code (1 atoms): 4 s on 16 vCPUs (AMD EPYC).", "PBEsol single point, with a search for lower electronic states, in the DFT code, 2 runs (108 to 109 atoms): 428 to 594 s each on 8 vCPUs (AMD EPYC).", "RPBE stresses of the perfect crystal, for its lattice, in the DFT code (1 atoms): 5 s on 16 vCPUs (AMD EPYC).", "RPBE single point, with a search for lower electronic states, in the DFT code, 2 runs (108 to 109 atoms): 426 to 596 s each on 8 vCPUs (AMD EPYC).", "r²SCAN relaxation, 21 runs (199 to 201 atoms): 145 to 2,805 s each on 16 vCPUs (AMD EPYC, AMD EPYC 9755, Intel Xeon).", "PBEsol single point, with a search for lower electronic states, in the DFT code, 2 runs (200 to 201 atoms): 39 to 44 s each on one H100.", "PBEsol single point, with a search for lower electronic states, in the DFT code (200 atoms): 29 s on one H200.", "RPBE single point, with a search for lower electronic states, in the DFT code, 2 runs (200 to 201 atoms): 36 to 50 s each on one H100.", "RPBE single point, with a search for lower electronic states, in the DFT code (200 atoms): 33 s on one H200.", "r²SCAN single point, with a search for lower electronic states, in the DFT code, 3 runs (200 to 201 atoms): 950 to 1,499 s each on 32 vCPUs (AMD EPYC, Intel Xeon).", "PBEsol single point, with a search for lower electronic states, in the DFT code, 2 runs (200 to 201 atoms): 981 to 1,875 s each on 32 vCPUs (Intel Xeon).", "RPBE single point, with a search for lower electronic states, in the DFT code, 2 runs (200 to 201 atoms): 1,042 to 1,075 s each on 32 vCPUs (Intel Xeon)."]}